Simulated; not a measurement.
{"series": "Selective deposition: Hf(NEtMe)₄ [tetrakis(ethylmethylamido)hafnium] on a layer of each inhibitor on amorphous SiO₂ with 4.1 OH per nm²", "what_changes": "the inhibitor", "about": "These values are gathered from the members' own records, and the series may have further members that aren't given here. A pair of members is compared in the methods that have both. The methods disagree on it if two put it in opposite orders, each by more than any stated margin, and it's otherwise too close to tell if one is within that margin. Signs are counted likewise. A percentage is null where the mean size is within the margin. Agreement between methods doesn't show that they're right.", "quantities": [{"quantity": "the whole precursor's adsorption energy on the full layer, in eV", "methods_and_checks": ["Plane-wave PAW DFT on slabs in the DFT code. Learned potentials proposed the structures, r²SCAN+rVV10 converged them, and any other method is a single point on those. Energies have no zero-point terms. Each member has the fastest of its searched reactions, by transition-state theory at 250 °C and 10 Pa, so the sort can change along the series. A product can fall back until its by-product leaves, or until a further step uses it up, which is assumed to take a second. An H atom that splits off an arriving molecule on a metal is assumed not to return. The layer is one packing in a small periodic cell, on an ideal slab, and a missing molecule repeats in every cell. A real layer has a range of gaps, and boundaries and dirt, and can spread aside to make room. A co-reactant can also change it, as by hydrolysing a silane's remaining ligands. So these numbers don't say whether a real film grows. No barrier in a layer has been checked against a measurement. Forty cases on layers were searched again, from another seed and with twice the effort. In r²SCAN+rVV10, 76 bound states moved by 0.06 eV on average (5% of the binding), and three were lower by 0.2 to 0.9 eV. 126 reactions' tops moved by 0.15 eV (13% of their mean distance from the gas's level): 12 were lower by 0.2 to 1.3 eV, and 14 higher by 0.2 to 1.0. So the fastest rate at 250 °C moved over a hundredfold on 17 of 75 faces. Both searches share their potentials and their rules for sites, and can miss the same path. These are calculated steps on ideal slabs, and no forecast of whether or where a film grows, even where the methods agree. A rule that we built on such steps called 22 of 50 published cases of selective deposition rightly (44%), where always saying “no selectivity” gets 25."], "members": [{"member": "AcOH [acetic acid]", "r²SCAN+rVV10": -1.02, "rev-vdW-DF2": -0.86, "optB88-vdW": -1.3, "HSE06-D3(BJ)": -0.97, "ωB97M-V": -1.09}, {"member": "BuPO₃H₂ [butylphosphonic acid]", "r²SCAN+rVV10": -0.96, "rev-vdW-DF2": -0.9, "optB88-vdW": -1.38, "HSE06-D3(BJ)": -1.01, "ωB97M-V": -1.11}, {"member": "Si(nPr)(OMe)₃ [trimethoxy(propyl)silane]", "r²SCAN+rVV10": -0.73, "rev-vdW-DF2": -0.68, "optB88-vdW": -1.06, "HSE06-D3(BJ)": -0.77, "ωB97M-V": -0.85}, {"member": "SiMe₂(NMe₂)₂ [bis(dimethylamino)dimethylsilane]", "r²SCAN+rVV10": -0.79, "rev-vdW-DF2": -0.73, "optB88-vdW": -1.13, "HSE06-D3(BJ)": -0.86, "ωB97M-V": -0.89}, {"member": "SiMe₃(NMe₂) [(dimethylamino)trimethylsilane]", "r²SCAN+rVV10": -0.74, "rev-vdW-DF2": -0.62, "optB88-vdW": -1.07, "HSE06-D3(BJ)": -0.77, "ωB97M-V": -0.9}], "agreement": {"margin": 0.1, "all methods": {"on_each_member's_sign": {"agree": 5, "disagree": 0}, "on_each_pair's_order": {"agree": 6, "disagree": 0, "too_close_to_tell": 4}}, "rev-vdW-DF2 against r²SCAN+rVV10": {"on_each_member's_sign": {"agree": 5, "disagree": 0}, "on_each_pair's_order": {"agree": 6, "disagree": 0, "too_close_to_tell": 4}, "mean_difference": 0.09, "mean_absolute_difference_as_percent_of_the_mean_size": 10.6, "mean_absolute_difference_in_changes_between_members_as_percent_of_their_mean_size": 35.0}, "optB88-vdW against r²SCAN+rVV10": {"on_each_member's_sign": {"agree": 5, "disagree": 0}, "on_each_pair's_order": {"agree": 6, "disagree": 0, "too_close_to_tell": 4}, "mean_difference": -0.34, "mean_absolute_difference_as_percent_of_the_mean_size": 40.1, "mean_absolute_difference_in_changes_between_members_as_percent_of_their_mean_size": 36.2}, "HSE06-D3(BJ) against r²SCAN+rVV10": {"on_each_member's_sign": {"agree": 5, "disagree": 0}, "on_each_pair's_order": {"agree": 6, "disagree": 0, "too_close_to_tell": 4}, "mean_difference": -0.028, "mean_absolute_difference_as_percent_of_the_mean_size": 5.7, "mean_absolute_difference_in_changes_between_members_as_percent_of_their_mean_size": 32.5}, "ωB97M-V against r²SCAN+rVV10": {"on_each_member's_sign": {"agree": 5, "disagree": 0}, "on_each_pair's_order": {"agree": 6, "disagree": 0, "too_close_to_tell": 4}, "mean_difference": -0.12, "mean_absolute_difference_as_percent_of_the_mean_size": 14.2, "mean_absolute_difference_in_changes_between_members_as_percent_of_their_mean_size": 28.8}}}, {"quantity": "the energy of the fastest reaction's top on the full layer, from the reactants, in eV", "methods_and_checks": ["Plane-wave PAW DFT on slabs in the DFT code. Learned potentials proposed the structures, r²SCAN+rVV10 converged them, and any other method is a single point on those. Energies have no zero-point terms. Each member has the fastest of its searched reactions, by transition-state theory at 250 °C and 10 Pa, so the sort can change along the series. A product can fall back until its by-product leaves, or until a further step uses it up, which is assumed to take a second. An H atom that splits off an arriving molecule on a metal is assumed not to return. The layer is one packing in a small periodic cell, on an ideal slab, and a missing molecule repeats in every cell. A real layer has a range of gaps, and boundaries and dirt, and can spread aside to make room. A co-reactant can also change it, as by hydrolysing a silane's remaining ligands. So these numbers don't say whether a real film grows. No barrier in a layer has been checked against a measurement. Forty cases on layers were searched again, from another seed and with twice the effort. In r²SCAN+rVV10, 76 bound states moved by 0.06 eV on average (5% of the binding), and three were lower by 0.2 to 0.9 eV. 126 reactions' tops moved by 0.15 eV (13% of their mean distance from the gas's level): 12 were lower by 0.2 to 1.3 eV, and 14 higher by 0.2 to 1.0. So the fastest rate at 250 °C moved over a hundredfold on 17 of 75 faces. Both searches share their potentials and their rules for sites, and can miss the same path. These are calculated steps on ideal slabs, and no forecast of whether or where a film grows, even where the methods agree. A rule that we built on such steps called 22 of 50 published cases of selective deposition rightly (44%), where always saying “no selectivity” gets 25."], "members": [{"member": "AcOH [acetic acid]", "note": "O–H* + Hf(NEtMe)₄ → O–Hf(NEtMe)₃* + HNEtMe. Its top is a constrained structure, and no saddle.", "r²SCAN+rVV10": -0.48, "rev-vdW-DF2": -0.29, "optB88-vdW": -0.72, "HSE06-D3(BJ)": -0.29, "ωB97M-V": -0.52}, {"member": "BuPO₃H₂ [butylphosphonic acid]", "note": "[C₄H₉O₃P]H* + Hf(NEtMe)₄ → [C₄H₉O₃P]Hf(NEtMe)₃* + HNEtMe, where the inhibitor's group is in square brackets. Its top is a constrained structure, and no saddle.", "r²SCAN+rVV10": -0.43, "rev-vdW-DF2": 0.01, "optB88-vdW": -0.68, "HSE06-D3(BJ)": -0.27, "ωB97M-V": -0.75}, {"member": "SiMe₂(NMe₂)₂ [bis(dimethylamino)dimethylsilane]", "note": "O–H* + Hf(NEtMe)₄ → O–Hf(NEtMe)₃* + HNEtMe. Its top is a constrained structure, and no saddle.", "r²SCAN+rVV10": 0.04, "rev-vdW-DF2": 0.23, "optB88-vdW": -0.38, "HSE06-D3(BJ)": 0.06, "ωB97M-V": -0.2}, {"member": "SiMe₃(NMe₂) [(dimethylamino)trimethylsilane]", "note": "O–H* + Hf(NEtMe)₄ → O–Hf(NEtMe)₃* + HNEtMe.", "r²SCAN+rVV10": 1.04, "rev-vdW-DF2": 1.33, "optB88-vdW": 0.75, "HSE06-D3(BJ)": 1.2, "ωB97M-V": 0.7}], "agreement": {"margin": 0.1, "all methods": {"on_each_member's_sign": {"agree": 2, "disagree": 1, "too_close_to_tell": 1}, "on_each_pair's_order": {"agree": 5, "disagree": 1}}, "rev-vdW-DF2 against r²SCAN+rVV10": {"on_each_member's_sign": {"agree": 2, "disagree": 0, "too_close_to_tell": 2}, "on_each_pair's_order": {"agree": 5, "disagree": 0, "too_close_to_tell": 1}, "mean_difference": 0.278, "mean_absolute_difference_as_percent_of_the_mean_size": 55.8, "mean_absolute_difference_in_changes_between_members_as_percent_of_their_mean_size": 16.9}, "optB88-vdW against r²SCAN+rVV10": {"on_each_member's_sign": {"agree": 3, "disagree": 0, "too_close_to_tell": 1}, "on_each_pair's_order": {"agree": 5, "disagree": 0, "too_close_to_tell": 1}, "mean_difference": -0.3, "mean_absolute_difference_as_percent_of_the_mean_size": 60.3, "mean_absolute_difference_in_changes_between_members_as_percent_of_their_mean_size": 11.5}, "HSE06-D3(BJ) against r²SCAN+rVV10": {"on_each_member's_sign": {"agree": 3, "disagree": 0, "too_close_to_tell": 1}, "on_each_pair's_order": {"agree": 5, "disagree": 0, "too_close_to_tell": 1}, "mean_difference": 0.132, "mean_absolute_difference_as_percent_of_the_mean_size": 26.6, "mean_absolute_difference_in_changes_between_members_as_percent_of_their_mean_size": 10.1}, "ωB97M-V against r²SCAN+rVV10": {"on_each_member's_sign": {"agree": 3, "disagree": 0, "too_close_to_tell": 1}, "on_each_pair's_order": {"agree": 5, "disagree": 0, "too_close_to_tell": 1}, "mean_difference": -0.235, "mean_absolute_difference_as_percent_of_the_mean_size": 47.2, "mean_absolute_difference_in_changes_between_members_as_percent_of_their_mean_size": 19.5}}}, {"quantity": "the whole precursor's adsorption energy on the layer with one molecule missing, in eV", "methods_and_checks": ["Plane-wave PAW DFT on slabs in the DFT code. Learned potentials proposed the structures, r²SCAN+rVV10 converged them, and any other method is a single point on those. Energies have no zero-point terms. Each member has the fastest of its searched reactions, by transition-state theory at 250 °C and 10 Pa, so the sort can change along the series. A product can fall back until its by-product leaves, or until a further step uses it up, which is assumed to take a second. An H atom that splits off an arriving molecule on a metal is assumed not to return. The layer is one packing in a small periodic cell, on an ideal slab, and a missing molecule repeats in every cell. A real layer has a range of gaps, and boundaries and dirt, and can spread aside to make room. A co-reactant can also change it, as by hydrolysing a silane's remaining ligands. So these numbers don't say whether a real film grows. No barrier in a layer has been checked against a measurement. Forty cases on layers were searched again, from another seed and with twice the effort. In r²SCAN+rVV10, 76 bound states moved by 0.06 eV on average (5% of the binding), and three were lower by 0.2 to 0.9 eV. 126 reactions' tops moved by 0.15 eV (13% of their mean distance from the gas's level): 12 were lower by 0.2 to 1.3 eV, and 14 higher by 0.2 to 1.0. So the fastest rate at 250 °C moved over a hundredfold on 17 of 75 faces. Both searches share their potentials and their rules for sites, and can miss the same path. These are calculated steps on ideal slabs, and no forecast of whether or where a film grows, even where the methods agree. A rule that we built on such steps called 22 of 50 published cases of selective deposition rightly (44%), where always saying “no selectivity” gets 25."], "members": [{"member": "AcOH [acetic acid]", "r²SCAN+rVV10": -0.97, "rev-vdW-DF2": -0.8, "optB88-vdW": -1.22, "HSE06-D3(BJ)": -0.89, "ωB97M-V": -1.02}, {"member": "BuPO₃H₂ [butylphosphonic acid]", "r²SCAN+rVV10": -1.62, "rev-vdW-DF2": -1.39, "optB88-vdW": -2.12, "HSE06-D3(BJ)": -1.6, "ωB97M-V": -1.87}, {"member": "Si(nPr)(OMe)₃ [trimethoxy(propyl)silane]", "r²SCAN+rVV10": -1.2, "rev-vdW-DF2": -1.01, "optB88-vdW": -1.64, "HSE06-D3(BJ)": -1.16, "ωB97M-V": -1.35}, {"member": "SiMe₂(NMe₂)₂ [bis(dimethylamino)dimethylsilane]", "r²SCAN+rVV10": -0.89, "rev-vdW-DF2": -0.85, "optB88-vdW": -1.29, "HSE06-D3(BJ)": -1.01, "ωB97M-V": -1.0}, {"member": "SiMe₃(NMe₂) [(dimethylamino)trimethylsilane]", "r²SCAN+rVV10": -0.82, "rev-vdW-DF2": -0.75, "optB88-vdW": -1.19, "HSE06-D3(BJ)": -0.92, "ωB97M-V": -0.94}], "agreement": {"margin": 0.1, "all methods": {"on_each_member's_sign": {"agree": 5, "disagree": 0}, "on_each_pair's_order": {"agree": 7, "disagree": 0, "too_close_to_tell": 3}}, "rev-vdW-DF2 against r²SCAN+rVV10": {"on_each_member's_sign": {"agree": 5, "disagree": 0}, "on_each_pair's_order": {"agree": 7, "disagree": 0, "too_close_to_tell": 3}, "mean_difference": 0.14, "mean_absolute_difference_as_percent_of_the_mean_size": 12.7, "mean_absolute_difference_in_changes_between_members_as_percent_of_their_mean_size": 26.2}, "optB88-vdW against r²SCAN+rVV10": {"on_each_member's_sign": {"agree": 5, "disagree": 0}, "on_each_pair's_order": {"agree": 7, "disagree": 0, "too_close_to_tell": 3}, "mean_difference": -0.392, "mean_absolute_difference_as_percent_of_the_mean_size": 35.6, "mean_absolute_difference_in_changes_between_members_as_percent_of_their_mean_size": 29.8}, "HSE06-D3(BJ) against r²SCAN+rVV10": {"on_each_member's_sign": {"agree": 5, "disagree": 0}, "on_each_pair's_order": {"agree": 7, "disagree": 0, "too_close_to_tell": 3}, "mean_difference": -0.016, "mean_absolute_difference_as_percent_of_the_mean_size": 6.5, "mean_absolute_difference_in_changes_between_members_as_percent_of_their_mean_size": 28.3}, "ωB97M-V against r²SCAN+rVV10": {"on_each_member's_sign": {"agree": 5, "disagree": 0}, "on_each_pair's_order": {"agree": 7, "disagree": 0, "too_close_to_tell": 3}, "mean_difference": -0.136, "mean_absolute_difference_as_percent_of_the_mean_size": 12.4, "mean_absolute_difference_in_changes_between_members_as_percent_of_their_mean_size": 23.0}}}, {"quantity": "the energy of the fastest reaction's top on the layer with one molecule missing, from the reactants, in eV", "methods_and_checks": ["Plane-wave PAW DFT on slabs in the DFT code. Learned potentials proposed the structures, r²SCAN+rVV10 converged them, and any other method is a single point on those. Energies have no zero-point terms. Each member has the fastest of its searched reactions, by transition-state theory at 250 °C and 10 Pa, so the sort can change along the series. A product can fall back until its by-product leaves, or until a further step uses it up, which is assumed to take a second. An H atom that splits off an arriving molecule on a metal is assumed not to return. The layer is one packing in a small periodic cell, on an ideal slab, and a missing molecule repeats in every cell. A real layer has a range of gaps, and boundaries and dirt, and can spread aside to make room. A co-reactant can also change it, as by hydrolysing a silane's remaining ligands. So these numbers don't say whether a real film grows. No barrier in a layer has been checked against a measurement. Forty cases on layers were searched again, from another seed and with twice the effort. In r²SCAN+rVV10, 76 bound states moved by 0.06 eV on average (5% of the binding), and three were lower by 0.2 to 0.9 eV. 126 reactions' tops moved by 0.15 eV (13% of their mean distance from the gas's level): 12 were lower by 0.2 to 1.3 eV, and 14 higher by 0.2 to 1.0. So the fastest rate at 250 °C moved over a hundredfold on 17 of 75 faces. Both searches share their potentials and their rules for sites, and can miss the same path. These are calculated steps on ideal slabs, and no forecast of whether or where a film grows, even where the methods agree. A rule that we built on such steps called 22 of 50 published cases of selective deposition rightly (44%), where always saying “no selectivity” gets 25."], "members": [{"member": "AcOH [acetic acid]", "note": "O–H* + Hf(NEtMe)₄ → O–Hf(NEtMe)₃* + HNEtMe. Its top is a constrained structure, and no saddle.", "r²SCAN+rVV10": -0.85, "rev-vdW-DF2": -0.69, "optB88-vdW": -1.22, "HSE06-D3(BJ)": -0.74, "ωB97M-V": -0.87}, {"member": "BuPO₃H₂ [butylphosphonic acid]", "note": "[C₄H₉O₃P]H* + Hf(NEtMe)₄ → [C₄H₉O₃P]Hf(NEtMe)₃* + HNEtMe, where the inhibitor's group is in square brackets. It's taken to have no barrier, which DFT didn't test."}, {"member": "Si(nPr)(OMe)₃ [trimethoxy(propyl)silane]", "note": "O–H* + Hf(NEtMe)₄ → O–Hf(NEtMe)₃* + HNEtMe. Its top is a constrained structure, and no saddle.", "r²SCAN+rVV10": -1.0, "rev-vdW-DF2": -0.8, "optB88-vdW": -1.47, "HSE06-D3(BJ)": -0.93, "ωB97M-V": -1.15}, {"member": "SiMe₂(NMe₂)₂ [bis(dimethylamino)dimethylsilane]", "note": "O–H* + Hf(NEtMe)₄ → O–Hf(NEtMe)₃* + HNEtMe.", "r²SCAN+rVV10": -0.64, "rev-vdW-DF2": -0.47, "optB88-vdW": -1.03, "HSE06-D3(BJ)": -0.71, "ωB97M-V": -0.74}, {"member": "SiMe₃(NMe₂) [(dimethylamino)trimethylsilane]", "note": "O–H* + Hf(NEtMe)₄ → O–Hf(NEtMe)₃* + HNEtMe. Its top is a constrained structure, and no saddle.", "r²SCAN+rVV10": -0.53, "rev-vdW-DF2": -0.3, "optB88-vdW": -0.82, "HSE06-D3(BJ)": -0.5, "ωB97M-V": -0.66}], "agreement": {"margin": 0.1, "all methods": {"on_each_member's_sign": {"agree": 4, "disagree": 0}, "on_each_pair's_order": {"agree": 4, "disagree": 0, "too_close_to_tell": 2}}, "rev-vdW-DF2 against r²SCAN+rVV10": {"on_each_member's_sign": {"agree": 4, "disagree": 0}, "on_each_pair's_order": {"agree": 6, "disagree": 0}, "mean_difference": 0.19, "mean_absolute_difference_as_percent_of_the_mean_size": 25.2, "mean_absolute_difference_in_changes_between_members_as_percent_of_their_mean_size": 14.8}, "optB88-vdW against r²SCAN+rVV10": {"on_each_member's_sign": {"agree": 4, "disagree": 0}, "on_each_pair's_order": {"agree": 6, "disagree": 0}, "mean_difference": -0.38, "mean_absolute_difference_as_percent_of_the_mean_size": 50.3, "mean_absolute_difference_in_changes_between_members_as_percent_of_their_mean_size": 34.6}, "HSE06-D3(BJ) against r²SCAN+rVV10": {"on_each_member's_sign": {"agree": 4, "disagree": 0}, "on_each_pair's_order": {"agree": 5, "disagree": 0, "too_close_to_tell": 1}, "mean_difference": 0.035, "mean_absolute_difference_as_percent_of_the_mean_size": 9.3, "mean_absolute_difference_in_changes_between_members_as_percent_of_their_mean_size": 35.8}, "ωB97M-V against r²SCAN+rVV10": {"on_each_member's_sign": {"agree": 4, "disagree": 0}, "on_each_pair's_order": {"agree": 5, "disagree": 0, "too_close_to_tell": 1}, "mean_difference": -0.1, "mean_absolute_difference_as_percent_of_the_mean_size": 13.2, "mean_absolute_difference_in_changes_between_members_as_percent_of_their_mean_size": 25.9}}}]}